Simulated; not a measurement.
{"series": "Adsorption of the methylchlorosilanes on α-cristobalite SiO₂(101) with 4.9 Si–CH₃ per nm²", "what_changes": "the number of Cl", "about": "These values are gathered from the members' own records, and the series may have further members that aren't given here. A pair of members is compared in the methods that have both. The methods disagree on it if two put it in opposite orders, each by more than any stated margin, and it's otherwise too close to tell if one is within that margin. Signs are counted likewise. A percentage is null where the mean size is within the margin. Agreement between methods doesn't show that they're right.", "quantities": [{"quantity": "adsorption energy, in eV", "methods_and_checks": ["Plane-wave PAW DFT, with one adsorbate in a periodic slab's cell. A learned potential proposed the poses, r²SCAN+rVV10 relaxed the best, and the other functionals took its lowest structure, which they relaxed again on metals and left as it was elsewhere, so another form may be lower in them. Each value is for the lowest structure found in which the adsorbate stays whole, counted from the clean slab and the free adsorbate, and is negative for binding. A member that reacted in every start, or in effect in its lowest structure, is missing. Reactions weren't searched for and no barrier was calculated, so a member with no remark on a lower product may be only metastable too. Members can also differ in their cell, as each one's coverage shows, and unlike surfaces in their slab's thickness and in how fully they're ended."], "members": [{"member": "SiMe4", "note": "0.6 per nm²; no bond to the surface; its class is unchecked against measurements", "r²SCAN+rVV10": -0.3, "rev-vdW-DF2": -0.28, "RPBE-D3": -0.36, "HSE06-D3": -0.37, "ωB97M-V": -0.35}, {"member": "SiMe3Cl", "note": "0.6 per nm²; no bond to the surface; its class is unchecked against measurements", "r²SCAN+rVV10": -0.32, "rev-vdW-DF2": -0.31, "RPBE-D3": -0.39, "HSE06-D3": -0.4, "ωB97M-V": -0.36}, {"member": "SiCl4", "note": "0.6 per nm²; no bond to the surface; its class is unchecked against measurements", "r²SCAN+rVV10": -0.29, "rev-vdW-DF2": -0.25, "RPBE-D3": -0.31, "HSE06-D3": -0.37, "ωB97M-V": -0.35}], "agreement": {"margin": 0.05, "all methods": {"on_each_member's_sign": {"agree": 3, "disagree": 0}, "on_each_pair's_order": {"agree": 0, "disagree": 0, "too_close_to_tell": 3}}, "rev-vdW-DF2 against r²SCAN+rVV10": {"on_each_member's_sign": {"agree": 3, "disagree": 0}, "on_each_pair's_order": {"agree": 0, "disagree": 0, "too_close_to_tell": 3}, "mean_difference": 0.0233, "mean_absolute_difference_as_percent_of_the_mean_size": 7.7, "mean_absolute_difference_in_changes_between_members_as_percent_of_their_mean_size": null}, "RPBE-D3 against r²SCAN+rVV10": {"on_each_member's_sign": {"agree": 3, "disagree": 0}, "on_each_pair's_order": {"agree": 0, "disagree": 0, "too_close_to_tell": 3}, "mean_difference": -0.05, "mean_absolute_difference_as_percent_of_the_mean_size": 16.5, "mean_absolute_difference_in_changes_between_members_as_percent_of_their_mean_size": null}, "HSE06-D3 against r²SCAN+rVV10": {"on_each_member's_sign": {"agree": 3, "disagree": 0}, "on_each_pair's_order": {"agree": 0, "disagree": 0, "too_close_to_tell": 3}, "mean_difference": -0.0767, "mean_absolute_difference_as_percent_of_the_mean_size": 25.3, "mean_absolute_difference_in_changes_between_members_as_percent_of_their_mean_size": null}, "ωB97M-V against r²SCAN+rVV10": {"on_each_member's_sign": {"agree": 3, "disagree": 0}, "on_each_pair's_order": {"agree": 0, "disagree": 0, "too_close_to_tell": 3}, "mean_difference": -0.05, "mean_absolute_difference_as_percent_of_the_mean_size": 16.5, "mean_absolute_difference_in_changes_between_members_as_percent_of_their_mean_size": null}}}]}